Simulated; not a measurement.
{"material": "P2₁/c La₂SiO₅(100) on Cmcm Ca₃VN₃(100)", "family": "junctions of semiconductors and insulators", "design": {"substrate": "Ca3VN3", "film": "La2SiO5", "fit": 1}, "method": "One abrupt interface between two stoichiometric slabs in vacuum, at 0 K, with the film strained to the substrate. Indices are on the axes of each space group's standard setting. Each crystal was relaxed beforehand in r²SCAN+rVV10 in VASP. The learned potential PET-MAD ranked its faces and endings, and with D3 chose the arrangement, and but for magnetic metals and some other magnets set the film's thinning and inner displacements and each slab's far face, which DFT holds as they are. r²SCAN+rVV10 in our DFT code (PAW, 480 eV, dipole correction) relaxed up to 6 Å on each side of the interface, and the same atoms of each slab alone, for up to three pairs of endings. The values are those of the pair with the highest work of separation less the cost of its two cuts, which is the potential's less what the bare slabs gain in DFT. Band edges are those of the unstrained bulk crystals in HSE06, plus any spin–orbit shift from r²SCAN in VASP, lined up by the atoms' potentials in each slab's middle, and followed to the interface along any field there.", "check_against_measurements": {"summary": "The valence offsets were compared with published measurements on 103 pairs, whatever face was measured, and the conduction offsets on 40, many of them derived from measured gaps. They were 0.91 and 0.93 eV off (root mean square). Half of the valence offsets were within 0.38 eV, but 19 missed by over 1 eV, and the worst by 3.9 eV. Sorted afterwards, those with a face that is said to be made neutral by a partly filled plane, or with a warning of a field, did no better than predicting no change, and those with a gap of over 6 eV were about 1.2 eV off. The work and the dipole are unchecked. About a fifth of the library was added after this comparison: most of its magnets, ordered alloys and semimetals, every crystal of over 24 atoms, and those with Pr, Nd or a noble gas.", "properties": {"valence offset": {"bar": "missed, with a mean error in a change of 0.92 eV, against a bar of 0.35 and 1.76 for predicting no change", "least_change_taken_as_resolved": "0.95 eV"}, "conduction offset": {"bar": "missed, with a mean error in a change of 0.70 eV, against a bar of 0.35 and 1.42 for predicting no change", "least_change_taken_as_resolved": "0.95 eV"}}}, "warnings": ["Only those faces of La₂SiO₅ that have small cells were tried, so it may have one of lower energy.", "Nothing tests how far the two crystals would react in time, or whether this interface could be grown. Other faces, endings or oxygen contents can give very different values."], "caution": "Some of these results are doubtful; see the notes after them.", "substrate": {"formula": "Ca3VN3", "space_group": "Cmcm", "lattice_lengths_A": [8.495, 10.317, 5.046], "face": "(100)", "cells_in_the_ending": 1, "outer_planes_before_relaxing": "Ca₂N₂, Ca₂V₂N₂ at 1.8 Å", "on_the_relaxed_bare_face": "each element's outermost atom lies at a depth of 0.0 Å for Ca, 0.3 Å for N and 1.8 Å for V", "hse06_gap_eV": 1.91, "r2scan_rvv10_gap_without_spin_orbit_coupling_eV": 1.05, "spin_orbit_coupling_included": false, "bare_ionisation_energy_eV": 2.72, "bare_electron_affinity_eV": 0.81}, "film": {"formula": "La2SiO5", "space_group": "P2_1/c", "lattice_lengths_A": [9.279, 7.502, 7.012], "face": "(100)", "cells_in_the_ending": 1, "outer_planes_before_relaxing": "La₂O₂, O₂ at 0.4 Å, Si₂O₂ at 1.0 Å, O₄ at 2.6 Å", "on_the_relaxed_bare_face": "each element's outermost atom lies at a depth of 0.0 Å for O, 0.1 Å for La and 0.7 Å for Si", "note": "The lattice lengths are the unstrained crystal's, and the bare levels the strained film's.", "hse06_gap_eV": 6.24, "r2scan_rvv10_gap_without_spin_orbit_coupling_eV": 5.07, "spin_orbit_coupling_included": true, "bare_ionisation_energy_eV": 6.13, "bare_electron_affinity_eV": -0.11}, "fit": "2 cells of La₂SiO₅(100) on 2 of Ca₃VN₃(100), with [011] along [001], in 104.1 Å² and 360 atoms; the film is strained by +3.1% and −4.0% in the plane and +0.8% along its normal", "values": {"valence_offset_eV": -3.91, "conduction_offset_eV": 0.42, "work_of_separation_J_per_m2": 1.02, "shortest_distance_across_A": 2.28, "interface_dipole_eV": -0.5, "alignment": "straddling (type I), with the lower conduction edge in Ca₃VN₃ and the higher valence edge in Ca₃VN₃"}, "standard_errors": {}, "definitions": {"valence_offset_eV": "The film's valence edge less the substrate's.", "conduction_offset_eV": "The film's conduction edge less the substrate's.", "work_of_separation_J_per_m2": "The energy to part the interface into two relaxed slabs, with the film still strained.", "shortest_distance_across_A": "The shortest distance between an atom of the substrate and one of the film.", "interface_dipole_eV": "How far joining raises the film's levels against the substrate's, from where a common vacuum level puts them."}, "search": ["the learned potential PET-MAD, with D3's dispersion, relaxed 32 placings, and has a work of separation of 1.13 J/m² for this one", "Ca₃VN₃ ends, before relaxing and in one cell of its face, in Ca₂N₂, Ca₂V₂N₂ at 1.8 Å", "La₂SiO₅ ends, before relaxing and in one cell of its face, in La₂O₂, O₂ at 0.4 Å, Si₂O₂ at 1.0 Å, O₄ at 2.6 Å"], "other_endings": [], "bonding": "shortest distance across 2.28 Å (La–N, the film's atom first); contacts within 1.17 times their covalent radii and 0.7 Å of both atoms' shortest: La–N 1.9 per nm² at 2.28–2.41 Å, O–Ca 6.7 per nm² at 2.30–2.73 Å, La–Ca 1.0 per nm² at 4.05 Å", "structure": {"cell_A": [[10.093, 0.0, 0.0], [0.0, 10.317, 0.0], [0.0, 0.0, 64.8]], "symbols": "Ca Ca N N Ca Ca V V N N N N Ca Ca Ca Ca N N Ca Ca V V N N N N Ca Ca Ca Ca N N Ca Ca V V N N N N Ca Ca Ca Ca N N Ca Ca V V N N N N Ca Ca Ca Ca N N Ca Ca V V N N N N Ca Ca Ca Ca N N Ca Ca V V N N N N Ca Ca Ca Ca N N Ca Ca V V N N N N Ca Ca Ca Ca N N Ca Ca V V N N N N Ca Ca Ca Ca N N Ca Ca V V N N N N Ca Ca Ca Ca N N Ca Ca V V N N N N Ca Ca Ca Ca N N Ca Ca V V N N N N Ca Ca Ca Ca N N Ca Ca V V N N N N Ca Ca O O La La O O Si Si O O O O O O La La La La O O O O O O Si Si O O La La O O O O La La O O Si Si O O O O O O La La La La O O O O O O Si Si O O La La O O O O La La O O Si Si O O O O O O La La La La O O O O O O Si Si O O La La O O O O La La O O Si Si O O O O O O La La La La O O O O O O Si Si O O La La O O O O La La O O Si Si O O O O O O La La La La O O O O O O Si Si O O La La O O O O La La O O Si Si O O O O O O La La La La O O O O O O Si Si O O La La O O", "substrate_atoms": 168, "positions_from_the_learned_potential_A": [[3.78, 1.05, 6.8], [1.25, 9.26, 6.81], [3.77, 9.15, 7.09], [1.25, 1.17, 7.09], [1.26, 6.21, 8.71], [3.78, 4.1, 8.72], [1.26, 2.07, 8.62], [3.78, 8.24, 8.62], [1.25, 3.87, 8.71], [3.77, 6.44, 8.71], [1.26, 1.3, 10.26], [3.78, 9.01, 10.27], [1.26, 9.14, 10.43], [3.78, 1.16, 10.43], [3.78, 6.37, 11.07], [1.26, 3.95, 11.07], [3.78, 3.89, 11.22], [1.25, 6.43, 11.22], [1.26, 1.12, 12.84], [3.78, 9.2, 12.84], [1.26, 7.19, 12.84], [3.78, 3.12, 12.84], [1.26, 9.01, 12.84], [3.78, 1.31, 12.84], [1.26, 6.44, 14.49], [3.78, 3.88, 14.49], [1.26, 3.97, 14.66], [3.78, 6.35, 14.66], [3.78, 1.19, 15.28], [1.26, 9.12, 15.28], [3.78, 9.03, 15.45], [1.26, 1.28, 15.45], [1.26, 6.28, 17.09], [3.78, 4.04, 17.09], [1.26, 2.03, 17.09], [3.78, 8.28, 17.09], [1.26, 3.85, 17.09], [3.78, 6.47, 17.09], [1.26, 1.28, 18.74], [3.78, 9.03, 18.74], [1.26, 9.12, 18.91], [3.78, 1.19, 18.91], [3.78, 6.35, 19.52], [1.26, 3.97, 19.52], [3.78, 3.88, 19.7], [1.26, 6.44, 19.7], [1.26, 1.12, 21.34], [3.78, 9.2, 21.34], [1.26, 7.19, 21.34], [3.78, 3.12, 21.34], [1.26, 9.01, 21.34], [3.78, 1.31, 21.34], [1.26, 6.44, 22.98], [3.78, 3.88, 22.98], [1.26, 3.97, 23.16], [3.78, 6.35, 23.16], [3.78, 1.19, 23.77], [1.26, 9.12, 23.77], [3.78, 9.03, 23.94], [1.26, 1.28, 23.94], [1.26, 6.28, 25.59], [3.78, 4.04, 25.59], [1.26, 2.03, 25.59], [3.78, 8.28, 25.59], [1.26, 3.85, 25.59], [3.78, 6.47, 25.59], [1.25, 1.3, 27.2], [3.75, 9.11, 27.18], [1.23, 9.2, 27.39], [3.74, 1.23, 27.41], [3.8, 6.24, 28.02], [1.28, 3.89, 28.05], [3.81, 3.77, 28.14], [1.29, 6.46, 28.13], [1.22, 1.0, 30.3], [3.79, 9.23, 29.6], [1.44, 7.24, 29.75], [3.9, 3.03, 29.79], [1.25, 9.03, 29.79], [3.78, 1.26, 29.88], [1.58, 6.27, 31.22], [4.22, 3.92, 31.3], [1.76, 3.99, 31.76], [3.8, 6.17, 31.93], [8.83, 1.05, 6.8], [6.3, 9.26, 6.81], [8.82, 9.15, 7.09], [6.29, 1.17, 7.09], [6.3, 6.21, 8.71], [8.82, 4.1, 8.72], [6.31, 2.07, 8.62], [8.83, 8.24, 8.62], [6.3, 3.87, 8.71], [8.82, 6.44, 8.71], [6.3, 1.3, 10.26], [8.83, 9.01, 10.27], [6.3, 9.14, 10.43], [8.83, 1.16, 10.43], [8.83, 6.37, 11.07], [6.3, 3.95, 11.07], [8.82, 3.89, 11.22], [6.3, 6.43, 11.22], [6.31, 1.12, 12.84], [8.83, 9.2, 12.84], [6.31, 7.19, 12.84], [8.83, 3.12, 12.84], [6.31, 9.01, 12.84], [8.83, 1.31, 12.84], [6.31, 6.44, 14.49], [8.83, 3.88, 14.49], [6.31, 3.97, 14.66], [8.83, 6.35, 14.66], [8.83, 1.19, 15.28], [6.31, 9.12, 15.28], [8.83, 9.03, 15.45], [6.31, 1.28, 15.45], [6.31, 6.28, 17.09], [8.83, 4.04, 17.09], [6.31, 2.03, 17.09], [8.83, 8.28, 17.09], [6.31, 3.85, 17.09], [8.83, 6.47, 17.09], [6.31, 1.28, 18.74], [8.83, 9.03, 18.74], [6.31, 9.12, 18.91], [8.83, 1.19, 18.91], [8.83, 6.35, 19.52], [6.31, 3.97, 19.52], [8.83, 3.88, 19.7], [6.31, 6.44, 19.7], [6.31, 1.12, 21.34], [8.83, 9.2, 21.34], [6.31, 7.19, 21.34], [8.83, 3.12, 21.34], [6.31, 9.01, 21.34], [8.83, 1.31, 21.34], [6.31, 6.44, 22.98], [8.83, 3.88, 22.98], [6.31, 3.97, 23.16], [8.83, 6.35, 23.16], [8.83, 1.19, 23.77], [6.31, 9.12, 23.77], [8.83, 9.03, 23.94], [6.31, 1.28, 23.94], [6.31, 6.28, 25.59], [8.83, 4.04, 25.59], [6.31, 2.03, 25.59], [8.83, 8.28, 25.59], [6.31, 3.85, 25.59], [8.83, 6.47, 25.59], [6.31, 1.34, 27.24], [8.83, 9.06, 27.21], [6.3, 9.26, 27.23], [8.87, 1.19, 27.43], [8.83, 6.31, 28.09], [6.33, 3.87, 27.94], [8.82, 3.81, 28.26], [6.27, 6.47, 28.09], [6.34, 1.06, 29.91], [8.81, 9.14, 29.75], [6.38, 7.36, 29.63], [8.84, 3.0, 29.87], [6.22, 9.12, 29.52], [8.84, 1.23, 29.82], [7.87, 6.98, 30.46], [8.54, 3.81, 31.46], [6.49, 4.79, 31.18], [9.46, 5.85, 31.57], [2.69, 9.66, 58.0], [9.99, 7.31, 57.96], [4.37, 8.03, 57.93], [3.39, 3.88, 57.92], [2.56, 6.49, 57.88], [6.92, 7.19, 57.9], [1.81, 0.49, 57.32], [1.04, 6.39, 57.3], [5.85, 9.9, 57.29], [5.21, 5.39, 57.29], [2.17, 0.45, 55.68], [1.0, 6.74, 55.66], [4.44, 7.92, 55.67], [3.26, 3.93, 55.66], [6.12, 9.54, 54.8], [4.86, 5.68, 54.83], [2.5, 8.52, 54.48], [3.85, 1.98, 54.47], [4.16, 10.09, 53.6], [0.34, 8.86, 53.61], [6.41, 7.41, 53.57], [2.79, 6.03, 53.58], [2.72, 8.08, 52.03], [3.42, 2.27, 52.03], [6.83, 7.26, 52.0], [2.63, 6.44, 52.01], [1.14, 6.1, 51.45], [1.56, 0.59, 51.42], [3.94, 10.09, 51.2], [0.34, 8.61, 51.19], [6.07, 8.29, 51.03], [3.7, 5.72, 51.04], [4.69, 1.57, 49.39], [2.01, 9.29, 49.37], [1.78, 4.92, 49.22], [5.37, 6.4, 49.22], [4.57, 8.91, 48.97], [4.15, 4.11, 49.0], [3.93, 2.59, 48.42], [3.08, 8.58, 48.41], [3.0, 6.93, 48.4], [7.34, 7.59, 48.39], [9.38, 7.64, 46.83], [2.95, 8.96, 46.82], [6.63, 10.06, 46.82], [5.36, 6.19, 46.79], [3.17, 6.54, 45.93], [6.96, 7.83, 45.94], [4.67, 0.34, 45.63], [0.88, 9.36, 45.62], [1.22, 7.13, 44.74], [2.49, 0.69, 44.76], [3.51, 4.4, 44.72], [4.9, 8.24, 44.74], [4.85, 10.26, 43.16], [0.51, 9.61, 43.16], [3.92, 4.28, 43.13], [4.76, 8.62, 43.15], [3.27, 8.28, 42.59], [3.7, 2.77, 42.56], [1.02, 7.11, 42.33], [2.48, 0.48, 42.33], [3.15, 5.31, 42.17], [5.83, 7.9, 42.18], [1.77, 8.9, 40.53], [4.14, 1.16, 40.51], [3.91, 7.1, 40.36], [7.5, 8.58, 40.36], [1.65, 5.94, 40.11], [6.28, 6.29, 40.13], [1.01, 9.93, 39.56], [5.21, 0.44, 39.54], [5.13, 9.11, 39.53], [4.42, 4.61, 39.53], [1.39, 9.84, 37.95], [5.06, 0.82, 37.95], [3.71, 7.08, 37.93], [7.54, 8.29, 37.9], [5.35, 8.62, 37.11], [4.03, 4.86, 37.08], [1.74, 7.65, 36.81], [3.05, 1.23, 36.74], [3.41, 9.26, 35.9], [9.68, 8.12, 35.86], [5.73, 6.38, 35.78], [1.79, 5.27, 35.97], [1.89, 7.22, 34.3], [2.94, 1.3, 34.24], [6.11, 6.43, 34.16], [1.72, 5.59, 34.36], [5.47, 0.21, 33.45], [1.16, 9.93, 33.59], [3.52, 9.2, 33.65], [9.61, 8.28, 33.63], [5.02, 7.41, 33.47], [2.92, 4.75, 33.67], [7.74, 4.5, 58.0], [4.95, 2.15, 57.96], [9.42, 2.87, 57.93], [8.43, 9.04, 57.92], [7.61, 1.33, 57.88], [1.87, 2.03, 57.9], [6.85, 5.65, 57.32], [6.09, 1.23, 57.3], [0.81, 4.74, 57.29], [0.16, 0.23, 57.29], [7.22, 5.61, 55.68], [6.04, 1.58, 55.66], [9.49, 2.76, 55.67], [8.31, 9.09, 55.66], [1.07, 4.38, 54.8], [9.91, 0.53, 54.83], [7.55, 3.36, 54.48], [8.9, 7.14, 54.47], [9.2, 4.93, 53.6], [5.39, 3.7, 53.61], [1.37, 2.25, 53.57], [7.84, 0.87, 53.58], [7.76, 2.92, 52.03], [8.47, 7.43, 52.03], [1.79, 2.11, 52.0], [7.68, 1.28, 52.01], [6.19, 0.94, 51.45], [6.61, 5.75, 51.42], [8.99, 4.93, 51.2], [5.39, 3.46, 51.19], [1.02, 3.13, 51.03], [8.75, 0.56, 51.04], [9.74, 6.73, 49.39], [7.05, 4.13, 49.37], [6.82, 10.08, 49.22], [0.32, 1.24, 49.22], [9.61, 3.76, 48.97], [9.19, 9.26, 49.0], [8.97, 7.75, 48.42], [8.12, 3.42, 48.41], [8.04, 1.78, 48.4], [2.29, 2.43, 48.39], [4.33, 2.48, 46.83], [7.99, 3.8, 46.82], [1.58, 4.9, 46.82], [0.31, 1.03, 46.79], [8.22, 1.38, 45.93], [1.92, 2.67, 45.94], [9.72, 5.5, 45.63], [5.93, 4.2, 45.62], [6.26, 1.97, 44.74], [7.53, 5.85, 44.76], [8.56, 9.56, 44.72], [9.95, 3.08, 44.74], [9.89, 5.1, 43.16], [5.55, 4.45, 43.16], [8.96, 9.44, 43.13], [9.81, 3.46, 43.15], [8.32, 3.12, 42.59], [8.74, 7.93, 42.56], [6.07, 1.95, 42.33], [7.52, 5.64, 42.33], [8.2, 0.16, 42.17], [0.78, 2.74, 42.18], [6.82, 3.75, 40.53], [9.19, 6.31, 40.51], [8.96, 1.94, 40.36], [2.45, 3.42, 40.36], [6.7, 0.78, 40.11], [1.23, 1.13, 40.13], [6.06, 4.77, 39.56], [0.16, 5.6, 39.54], [0.08, 3.95, 39.53], [9.47, 9.77, 39.53], [6.48, 4.63, 37.97], [10.09, 6.0, 37.96], [8.8, 1.88, 37.91], [2.48, 3.14, 37.92], [0.28, 3.54, 37.13], [8.98, 9.98, 37.13], [6.78, 2.5, 36.81], [8.07, 6.29, 36.6], [8.44, 4.03, 35.87], [4.62, 2.92, 35.92], [0.59, 1.69, 35.31], [6.84, 10.31, 35.84], [6.93, 2.07, 34.34], [7.67, 6.92, 34.16], [1.34, 1.18, 33.94], [6.87, 0.41, 34.24], [0.3, 5.13, 33.68], [6.03, 4.96, 33.45], [8.92, 3.1, 33.65], [4.68, 2.87, 33.53], [0.89, 2.07, 32.67], [8.23, 10.17, 33.59]], "relaxed_positions_A": [[3.78, 1.05, 6.8], [1.25, 9.26, 6.81], [3.77, 9.15, 7.09], [1.25, 1.17, 7.09], [1.26, 6.21, 8.71], [3.78, 4.1, 8.72], [1.26, 2.07, 8.62], [3.78, 8.24, 8.62], [1.25, 3.87, 8.71], [3.77, 6.44, 8.71], [1.26, 1.3, 10.26], [3.78, 9.01, 10.27], [1.26, 9.14, 10.43], [3.78, 1.16, 10.43], [3.78, 6.37, 11.07], [1.26, 3.95, 11.07], [3.78, 3.89, 11.22], [1.25, 6.43, 11.22], [1.26, 1.12, 12.84], [3.78, 9.2, 12.84], [1.26, 7.19, 12.84], [3.78, 3.12, 12.84], [1.26, 9.01, 12.84], [3.78, 1.31, 12.84], [1.26, 6.44, 14.49], [3.78, 3.88, 14.49], [1.26, 3.97, 14.66], [3.78, 6.35, 14.66], [3.78, 1.19, 15.28], [1.26, 9.12, 15.28], [3.78, 9.03, 15.45], [1.26, 1.28, 15.45], [1.26, 6.28, 17.09], [3.78, 4.04, 17.09], [1.26, 2.03, 17.09], [3.78, 8.28, 17.09], [1.26, 3.85, 17.09], [3.78, 6.47, 17.09], [1.26, 1.28, 18.74], [3.78, 9.03, 18.74], [1.26, 9.12, 18.91], [3.78, 1.19, 18.91], [3.78, 6.35, 19.52], [1.26, 3.97, 19.52], [3.78, 3.88, 19.7], [1.26, 6.44, 19.7], [1.26, 1.12, 21.34], [3.78, 9.2, 21.34], [1.26, 7.19, 21.34], [3.78, 3.12, 21.34], [1.26, 9.01, 21.34], [3.78, 1.31, 21.34], [1.26, 6.44, 22.98], [3.78, 3.88, 22.98], [1.26, 3.97, 23.16], [3.78, 6.35, 23.16], [3.78, 1.19, 23.77], [1.26, 9.12, 23.77], [3.78, 9.03, 23.94], [1.26, 1.28, 23.94], [1.26, 6.28, 25.59], [3.78, 4.04, 25.59], [1.26, 2.03, 25.59], [3.78, 8.28, 25.59], [1.26, 3.85, 25.59], [3.78, 6.47, 25.59], [1.26, 1.3, 27.23], [3.76, 9.1, 27.18], [1.25, 9.16, 27.39], [3.75, 1.23, 27.39], [3.82, 6.27, 28.05], [1.27, 3.93, 28.07], [3.81, 3.77, 28.18], [1.28, 6.47, 28.12], [1.22, 1.02, 30.08], [3.79, 9.22, 29.58], [1.43, 7.21, 29.76], [3.91, 3.02, 29.81], [1.25, 9.02, 29.82], [3.74, 1.25, 29.85], [1.66, 6.2, 31.2], [4.29, 3.86, 31.36], [1.76, 3.94, 31.78], [3.84, 6.13, 31.95], [8.83, 1.05, 6.8], [6.3, 9.26, 6.81], [8.82, 9.15, 7.09], [6.29, 1.17, 7.09], [6.3, 6.21, 8.71], [8.82, 4.1, 8.72], [6.31, 2.07, 8.62], [8.83, 8.24, 8.62], [6.3, 3.87, 8.71], [8.82, 6.44, 8.71], [6.3, 1.3, 10.26], [8.83, 9.01, 10.27], [6.3, 9.14, 10.43], [8.83, 1.16, 10.43], [8.83, 6.37, 11.07], [6.3, 3.95, 11.07], [8.82, 3.89, 11.22], [6.3, 6.43, 11.22], [6.31, 1.12, 12.84], [8.83, 9.2, 12.84], [6.31, 7.19, 12.84], [8.83, 3.12, 12.84], [6.31, 9.01, 12.84], [8.83, 1.31, 12.84], [6.31, 6.44, 14.49], [8.83, 3.88, 14.49], [6.31, 3.97, 14.66], [8.83, 6.35, 14.66], [8.83, 1.19, 15.28], [6.31, 9.12, 15.28], [8.83, 9.03, 15.45], [6.31, 1.28, 15.45], [6.31, 6.28, 17.09], [8.83, 4.04, 17.09], [6.31, 2.03, 17.09], [8.83, 8.28, 17.09], [6.31, 3.85, 17.09], [8.83, 6.47, 17.09], [6.31, 1.28, 18.74], [8.83, 9.03, 18.74], [6.31, 9.12, 18.91], [8.83, 1.19, 18.91], [8.83, 6.35, 19.52], [6.31, 3.97, 19.52], [8.83, 3.88, 19.7], [6.31, 6.44, 19.7], [6.31, 1.12, 21.34], [8.83, 9.2, 21.34], [6.31, 7.19, 21.34], [8.83, 3.12, 21.34], [6.31, 9.01, 21.34], [8.83, 1.31, 21.34], [6.31, 6.44, 22.98], [8.83, 3.88, 22.98], [6.31, 3.97, 23.16], [8.83, 6.35, 23.16], [8.83, 1.19, 23.77], [6.31, 9.12, 23.77], [8.83, 9.03, 23.94], [6.31, 1.28, 23.94], [6.31, 6.28, 25.59], [8.83, 4.04, 25.59], [6.31, 2.03, 25.59], [8.83, 8.28, 25.59], [6.31, 3.85, 25.59], [8.83, 6.47, 25.59], [6.32, 1.33, 27.24], [8.83, 9.04, 27.22], [6.31, 9.24, 27.24], [8.87, 1.18, 27.4], [8.83, 6.35, 28.1], [6.33, 3.89, 27.96], [8.82, 3.82, 28.29], [6.27, 6.43, 28.15], [6.33, 1.07, 29.85], [8.82, 9.13, 29.76], [6.41, 7.38, 29.67], [8.82, 3.0, 29.88], [6.21, 9.13, 29.55], [8.83, 1.23, 29.79], [7.9, 7.0, 30.54], [8.51, 3.8, 31.49], [6.5, 4.86, 31.19], [9.51, 5.84, 31.52], [2.7, 9.67, 58.02], [10.0, 7.32, 57.98], [4.38, 8.04, 57.95], [3.39, 3.9, 57.94], [2.57, 6.5, 57.9], [6.92, 7.2, 57.92], [1.81, 0.51, 57.35], [1.05, 6.41, 57.33], [5.86, 9.92, 57.31], [5.22, 5.4, 57.31], [2.18, 0.46, 55.7], [1.0, 6.75, 55.68], [4.45, 7.93, 55.7], [3.27, 3.95, 55.69], [6.13, 9.55, 54.83], [4.87, 5.7, 54.85], [2.51, 8.53, 54.5], [3.86, 1.99, 54.5], [4.16, 10.11, 53.62], [0.35, 8.87, 53.64], [6.42, 7.42, 53.59], [2.8, 6.04, 53.61], [2.72, 8.09, 52.05], [3.43, 2.28, 52.05], [6.84, 7.28, 52.02], [2.64, 6.45, 52.03], [1.15, 6.11, 51.47], [1.57, 0.61, 51.44], [3.95, 10.1, 51.22], [0.35, 8.63, 51.22], [6.08, 8.31, 51.05], [3.71, 5.74, 51.07], [4.7, 1.58, 49.42], [2.01, 9.31, 49.4], [1.78, 4.93, 49.25], [5.37, 6.42, 49.25], [4.57, 8.93, 48.99], [4.15, 4.12, 49.02], [3.93, 2.61, 48.44], [3.08, 8.59, 48.43], [3.0, 6.95, 48.42], [7.34, 7.6, 48.42], [9.39, 7.65, 46.86], [2.95, 8.97, 46.84], [6.64, 10.08, 46.84], [5.37, 6.2, 46.82], [3.18, 6.55, 45.95], [6.97, 7.84, 45.96], [4.68, 0.35, 45.65], [0.89, 9.37, 45.64], [1.22, 7.14, 44.77], [2.49, 0.7, 44.78], [3.52, 4.41, 44.74], [4.91, 8.25, 44.76], [4.85, 10.27, 43.19], [0.51, 9.62, 43.19], [3.92, 4.3, 43.16], [4.77, 8.63, 43.17], [3.28, 8.29, 42.61], [3.7, 2.79, 42.58], [1.03, 7.12, 42.35], [2.48, 0.49, 42.35], [3.16, 5.33, 42.19], [5.84, 7.91, 42.2], [1.78, 8.92, 40.55], [4.15, 1.17, 40.53], [3.92, 7.11, 40.38], [7.51, 8.6, 40.38], [1.66, 5.95, 40.13], [6.29, 6.3, 40.16], [1.02, 9.94, 39.58], [5.21, 0.45, 39.57], [5.13, 9.13, 39.56], [4.43, 4.62, 39.55], [1.41, 9.85, 37.97], [5.07, 0.84, 37.98], [3.7, 7.11, 37.98], [7.55, 8.32, 37.95], [5.36, 8.65, 37.12], [4.02, 4.88, 37.09], [1.75, 7.69, 36.77], [3.06, 1.24, 36.74], [3.44, 9.28, 35.92], [9.67, 8.12, 35.9], [5.7, 6.4, 35.85], [1.8, 5.28, 35.98], [1.91, 7.23, 34.3], [2.93, 1.33, 34.27], [6.08, 6.45, 34.22], [1.72, 5.6, 34.36], [5.47, 0.22, 33.53], [1.14, 9.92, 33.72], [3.51, 9.22, 33.62], [9.56, 8.29, 33.61], [4.98, 7.43, 33.55], [2.91, 4.73, 33.68], [7.74, 4.51, 58.02], [4.95, 2.16, 57.98], [9.43, 2.89, 57.95], [8.44, 9.06, 57.94], [7.62, 1.34, 57.9], [1.88, 2.04, 57.92], [6.86, 5.67, 57.35], [6.09, 1.25, 57.33], [0.81, 4.76, 57.31], [0.17, 0.25, 57.31], [7.22, 5.62, 55.7], [6.05, 1.6, 55.68], [9.49, 2.77, 55.7], [8.32, 9.11, 55.69], [1.08, 4.39, 54.83], [9.91, 0.54, 54.85], [7.55, 3.37, 54.5], [8.91, 7.15, 54.5], [9.21, 4.95, 53.62], [5.4, 3.72, 53.64], [1.37, 2.26, 53.59], [7.84, 0.89, 53.61], [7.77, 2.94, 52.05], [8.47, 7.44, 52.05], [1.79, 2.12, 52.02], [7.69, 1.29, 52.03], [6.19, 0.96, 51.47], [6.62, 5.76, 51.44], [8.99, 4.94, 51.22], [5.4, 3.47, 51.22], [1.03, 3.15, 51.05], [8.75, 0.58, 51.07], [9.74, 6.74, 49.42], [7.06, 4.15, 49.4], [6.83, 10.09, 49.25], [0.33, 1.26, 49.25], [9.62, 3.77, 48.99], [9.2, 9.28, 49.02], [8.98, 7.76, 48.44], [8.13, 3.43, 48.43], [8.05, 1.79, 48.42], [2.3, 2.44, 48.42], [4.34, 2.49, 46.86], [8.0, 3.81, 46.84], [1.59, 4.92, 46.84], [0.32, 1.04, 46.82], [8.23, 1.39, 45.95], [1.92, 2.69, 45.96], [9.72, 5.51, 45.65], [5.94, 4.22, 45.64], [6.27, 1.98, 44.77], [7.54, 5.86, 44.78], [8.57, 9.57, 44.74], [9.95, 3.09, 44.76], [9.9, 5.11, 43.19], [5.56, 4.46, 43.19], [8.97, 9.46, 43.16], [9.82, 3.47, 43.17], [8.33, 3.13, 42.61], [8.75, 7.94, 42.58], [6.08, 1.97, 42.35], [7.53, 5.65, 42.35], [8.21, 0.17, 42.19], [0.79, 2.76, 42.2], [6.83, 3.76, 40.55], [9.19, 6.33, 40.53], [8.96, 1.96, 40.38], [2.46, 3.44, 40.38], [6.7, 0.79, 40.13], [1.24, 1.14, 40.16], [6.06, 4.79, 39.58], [0.17, 5.61, 39.57], [0.09, 3.97, 39.56], [9.48, 9.78, 39.55], [6.49, 4.66, 38.0], [10.1, 6.02, 37.99], [8.79, 1.9, 37.97], [2.48, 3.16, 37.97], [0.29, 3.56, 37.13], [9.01, 10.0, 37.12], [6.78, 2.53, 36.83], [8.09, 6.31, 36.62], [8.45, 4.06, 35.95], [4.62, 2.94, 35.98], [0.61, 1.65, 35.47], [6.84, 10.34, 35.91], [6.94, 2.1, 34.4], [7.64, 6.96, 34.25], [1.31, 1.19, 34.04], [6.87, 0.44, 34.31], [0.28, 5.18, 33.71], [6.03, 4.99, 33.49], [8.9, 3.17, 33.64], [4.68, 2.89, 33.52], [0.83, 2.1, 32.81], [8.25, 10.21, 33.68]], "largest_force_eV_per_A": 0.048}, "notes_on_the_results": {"warnings": ["The joined cell has rearranged, moving an atom of N in Ca₃VN₃ by 1.9 Å and an atom of La in La₂SiO₅ by 1.2 Å, and another search could end elsewhere."]}, "run_times": ["structure search with the learned potential PET-MAD and D3 (360 atoms): 889 s on 16 vCPUs (Intel Xeon).", "r²SCAN+rVV10 potentials and edges of a bulk crystal in our DFT code, 2 runs (14 to 32 atoms): 5 to 19 s each on 16 vCPUs (AMD EPYC, Intel Xeon).", "HSE06 band edges of a bulk crystal in our DFT code (14 atoms): 10 s on 16 vCPUs (AMD EPYC).", "HSE06 band edges of a bulk crystal in our DFT code (32 atoms): 12 s on 60 vCPUs (AMD EPYC).", "r²SCAN+rVV10 relaxation of a slab in our DFT code (360 atoms): 2,994 s on 60 vCPUs (Intel Xeon).", "r²SCAN+rVV10 single point of a slab in our DFT code, 3 runs (168 to 360 atoms): 125 to 627 s each on 16 vCPUs (AMD EPYC).", "r²SCAN+rVV10 relaxation of a slab in our DFT code, 2 runs (168 to 192 atoms): 199 to 356 s each on 16 vCPUs (AMD EPYC).", "r²SCAN+rVV10 relaxation of a slab in our DFT code, with no result as it stopped with an error, 2 runs: 1,120 to 1,241 s each on 16 vCPUs (Intel Xeon)."]}